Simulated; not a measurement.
{"formula": "AgBi2O4", "space_group": "P4/ncc", "property": "band gap", "method": {"name": "HSE06, without phonons or spin–orbit coupling, but for the values that name the coupling", "program": "dft", "known_error": "We have no test on such magnets, and in our tests on 44 magnetic insulators of 3d metals HSE06 missed the measured gap by 0.7 eV on average."}, "notes": ["HSE06's band edges were sought on its k-mesh, at points where the ground state's bands lie at or near their edges, and where its own levels pointed to a narrower gap. So a place that symmetry doesn't fix is usually taken from those bands, and is only rough.", "That is with the moments along c, and is only an estimate, since a magnet's band edges may be other states in the two methods.", "Coordinates of k are in the reciprocal axes of the conventional cell.", "The remaining notes are on the crystal's structure and ground state.", "r²SCAN can choose the wrong magnetic order, or give one to a crystal that really has none."], "caution": "The crystal's structure or ground state is in some doubt; see the notes after the results.", "values": {"band_gap_eV": 1.78, "gap_type": "indirect", "valence_top_at": "X", "conduction_bottom_at": "near k = (0.5, 0.03, 0.35)", "least_direct_gap_eV": 1.89, "least_direct_gap_at": "near k = (0.5, 0.03, 0.26)", "band_gap_with_spin_orbit_eV": 1.76, "sizes_of_the_largest_moments_within_atomic_spheres_μB": {"Ag": 0.46, "O": 0.11}}, "structure": {"origin_choice": 2, "cell": {"a": 8.996, "c": 5.842}, "sites": [["Ag", "4c", 0.25, 0.25, 0.0754], ["Bi", "8f", 0.0757, 0.9243, 0.25], ["O", "16g", 0.0431, 0.1352, 0.0906]], "relaxed_in": "r²SCAN", "starting_structure": "a guess, made by putting other elements into another crystal's structure, and relaxing or resizing it with learned potentials"}, "ground_state": {"method": "r²SCAN", "program": "dft", "energy_above_hull_meV_per_atom": 20, "band_gap_eV": 0.62, "band_gap_with_spin_orbit_eV": 0.59, "magnetic_order": "antiferromagnetic"}, "notes_on_the_results": {"notes": ["The gap with spin–orbit coupling is HSE06's, less the 0.02 eV that the coupling takes from the gap in r²SCAN on this structure.", "The coupling changes the ground state's gap by at most a third, and on average narrows its direct gaps by under a third of the least one, so the bands are taken not to be inverted by it.", "The remaining notes are on the crystal's structure and ground state.", "The ground state's band edges weren't searched for again with spin–orbit coupling, so its gap with that may be too wide."]}, "run_times": {"this_property": ["HSE06 single point with band energies (28 atoms, 16 k-points, bands at 2 k-points, spin-polarised): 1.7 min on 16 vCPUs (AMD EPYC)."]}}